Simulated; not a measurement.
{"formula": "AgNb2F12", "space_group": "P-1", "property": "Bader charges", "method": {"name": "r²SCAN+rVV10, with Bader's analysis of the density", "program": "our DFT code", "known_error": "In our tests on over 100 crystals, our DFT code's and VASP's mean charges of an element differed by 0.01 e in the median, and by about 0.3 e at most, in perchlorates, where our DFT code's match a calculation with all the electrons."}, "notes": ["Sites are numbered by element in the order of the structure's list, and are given only where an element's atoms differ by 0.05 e or more.", "A Bader charge is not an oxidation state: in a salt it's usually smaller, and in an alloy it also counts how the atoms share the space.", "Our own script averages the atoms' charges, and gives any maximum of the density on a bond between two like atoms of a non-metal or metalloid to those atoms.", "The remaining notes are on the crystal's structure and ground state.", "Without a U, the gap in r²SCAN+rVV10 of a compound with moments on an open d shell can be several times too narrow.", "r²SCAN+rVV10 can choose the wrong magnetic order, or give one to a crystal that really has none."], "caution": "The crystal's structure or ground state is in some doubt; see the notes after the results.", "structure": {"cell": {"a": 4.973, "b": 5.422, "c": 8.81, "alpha": 76.46, "beta": 88.35, "gamma": 65.26}, "sites": [["Ag", "1a", 0, 0, 0], ["Nb", "2i", 0.2326, 0.5262, 0.7211], ["F", "2i", 0.1677, 0.2449, 0.2736], ["F", "2i", 0.1807, 0.2804, 0.6239], ["F", "2i", 0.1997, 0.2779, 0.9244], ["F", "2i", 0.2873, 0.7415, 0.8659], ["F", "2i", 0.2954, 0.7512, 0.5453], ["F", "2i", 0.3526, 0.6892, 0.2254]], "relaxed_in": "r²SCAN+rVV10", "starting_structure": "a guess, made by putting other elements into another crystal's structure, and relaxing or resizing it with learned potentials"}, "values": {"mean_charges_e": {"Ag": 1.37, "Nb": 3.15, "F": -0.64}, "charges_of_unlike_sites_e": {"F1": -0.62, "F2": -0.61, "F3": -0.67, "F4": -0.66, "F5": -0.6, "F6": -0.67}, "mean_basin_volumes_Å3": {"Ag": 14.9, "Nb": 8.6, "F": 14.7}}, "ground_state": {"method": "r²SCAN+rVV10", "program": "our DFT code", "energy_above_hull_meV_per_atom": 0, "magnetic_order": "ferromagnetic", "kind_of_order_is_decided_in_this_method": false}, "notes_on_the_results": {"notes": ["The remaining notes are on the crystal's structure and ground state.", "The magnetic order is undecided, since the lowest states are too close to rank with confidence."]}, "run_times": {"this_property": ["Our DFT code, r²SCAN+rVV10 single point with Bader charges (15 atoms, 216 k-points, spin-polarised): 53 s on 16 vCPUs (AMD EPYC)."]}}